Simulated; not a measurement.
{"title": "Sn dissolved in Ta₄N₅", "series": ["Guests in Ta₄N₅, between the sites", "Guests in Ta₄N₅, on the N site", "Guests in Ta₄N₅, on the Ta site", "Sn in conducting nitrides, between the sites", "Sn in conducting nitrides, on a metal's site", "Sn in conducting nitrides, on a non-metal's site"], "method": "Plane-wave PAW DFT in our DFT code, in a neutral periodic cell of the ideal crystal, of fixed size, at 0 K, with no zero-point energy or spin–orbit coupling. The learned potential PET-MAD-S 1.6 proposed starting structures, and gives none of the values. r²SCAN relaxed them with quicker settings: a 2×2×2 k-mesh, a smearing of 0.2 eV, coarser grids, larger cores for a host's late metals, and plane waves that fade out around 390 eV. r²SCAN's energies are single points at those structures, on a 5×5×5 mesh (interpolated from a coarser one) with that cutoff at 510 eV and a search for lower electronic and magnetic states, and are extrapolated from a smearing of 0.1 eV to none. PBEsol, RPBE and optB86b-vdW gave single points on the coarse mesh, with spin only where r²SCAN has moments and with those structures stretched to each one's own lattice, and take r²SCAN's correction for the mesh. Tantalum has 13 valence electrons.", "definitions": "A solution energy is that of putting one guest atom in the crystal, and is positive where that costs energy. The guest comes from white (β) Sn. A removed host atom goes to a reservoir at either of two limits. Each is where the host meets that pure element (body-centred cubic Ta; N₂ gas) or, if that comes first, where the other element's vacancies cost nothing. Each method has its own limits, which are named as in r²SCAN. These are outer bounds, which ignore antisites, the host's other compounds and any that the guest would form. A relaxation volume is by how much the defect would swell the crystal at a fixed shape (which the bulk modulus also assumes), from the cell's pressure. The strain energy is roughly what that swelling would take off the solution energy, and hasn't been taken off. A route's highest saddle includes the making of any vacancy, and so is its activation energy in equilibrium, along its easiest direction. Routes and sites that aren't listed aren't compared, and may be lower.", "known_errors": "These solution energies haven't been checked against measurements. Interstitials' barriers in compounds haven't been checked against measurements. In tests, a final mesh 1.6 times as dense moved 9 solution energies by 0.03 eV on average (0.9% of their size, and 0.06 eV at most). Cells of twice the size moved 15 solution energies by 0.05 eV on average (1.4% of their size, and 0.19 eV at most). VASP in our DFT code's place moved 9 solution energies by 0.01 eV on average (0.3% of their size, and 0.03 eV at most).", "host": {"name": "Ta₄N₅", "structure": "rock salt with ordered vacancies on a fifth of the metal sites", "space_group": "I4/m (87)", "r²SCAN lattice constants, Å": [6.864, 6.864, 4.267], "r²SCAN bulk modulus, GPa": 311, "supercell": "135 sites, at least 12.6 Å from their images", "formation energy, eV per atom": {"r²SCAN": -1.26, "PBEsol": -1.26, "RPBE": -0.89, "optB86b-vdW": -1.26}, "r²SCAN mean Bader charges, e": {"Ta": 2.19, "N": -1.75}, "r²SCAN chemical potentials, in eV from the pure elements'": {"Ta-rich": {"Ta": 0.0, "N": -2.27}, "N-rich (where Ta vacancies cost nothing)": {"Ta": -1.96, "N": -0.7}}}, "sites": {"on the Ta site": {"solution energy, eV": {"against pure Ta": {"r²SCAN": 5.08, "PBEsol": 5.43, "RPBE": 5.17, "optB86b-vdW": 5.4}, "Ta-rich": {"r²SCAN": 5.08, "PBEsol": 5.43, "RPBE": 5.17, "optB86b-vdW": 5.4}, "N-rich (where Ta vacancies cost nothing)": {"r²SCAN": 3.12, "PBEsol": 2.6, "RPBE": 3.41, "optB86b-vdW": 2.85}}, "agreement": "r²SCAN, PBEsol, RPBE and optB86b-vdW put its value against pure Ta from 5.08 to 5.43 eV, a spread of 7% of r²SCAN's value.", "in r²SCAN": {"guest's nearest atoms' distances, Å": {"N": [2.13, 2.14, 2.14, 2.15, 2.16, 2.17]}, "guest's Bader charge, e": 2.25, "guest's Bader volume, Å³": 9.9, "guest's moment, μB": 0.0, "relaxation volume, Å³": 5.0, "those distances in the perfect crystal, Å": {"N": [2.07, 2.14, 2.14, 2.17, 2.2, 2.21]}, "guest's distance from the site, Å": 0.1, "largest move of a host atom, Å": 0.12, "strain energy of the fixed cell, eV": 0.02, "atoms around the guest (x y z from it, Å)": "N 0.73 2.00 0.00; N 0.08 -0.15 -2.14; N 0.08 -0.15 2.14; N -2.01 0.77 0.00; N -0.54 -2.09 0.00; N 2.04 -0.73 0.00; Ta 2.68 1.43 0.00; Ta -2.01 0.54 -2.22; Ta -2.01 0.55 2.22; Ta -1.15 2.82 0.00; Ta -0.74 -2.16 2.21; Ta -0.73 -2.16 -2.21; Ta 2.28 -0.69 -2.18; Ta 2.28 -0.69 2.18; Ta 1.48 -2.90 0.01"}}, "on the N site": {"solution energy, eV": {"against pure N": {"r²SCAN": 7.11, "PBEsol": 6.93, "RPBE": 6.57, "optB86b-vdW": 7.01}, "Ta-rich": {"r²SCAN": 4.84, "PBEsol": 4.66, "RPBE": 4.96, "optB86b-vdW": 4.73}, "N-rich (where Ta vacancies cost nothing)": {"r²SCAN": 6.41, "PBEsol": 6.93, "RPBE": 6.38, "optB86b-vdW": 6.78}}, "agreement": "r²SCAN, PBEsol, RPBE and optB86b-vdW put its value against pure N from 6.57 to 7.11 eV, a spread of 8% of r²SCAN's value.", "in r²SCAN": {"guest's nearest atoms' distances, Å": {"N": [2.23, 2.26, 2.26, 2.31, 2.33], "Ta": [2.77, 2.77, 2.87]}, "guest's Bader charge, e": 1.17, "guest's Bader volume, Å³": 12.9, "guest's moment, μB": 0.0, "relaxation volume, Å³": 8.6, "those distances in the perfect crystal, Å": {"Ta": [2.14, 2.14, 2.17, 2.2, 2.21]}, "guest's distance from the site, Å": 1.9, "largest move of a host atom, Å": 0.21, "strain energy of the fixed cell, eV": 0.05, "atoms around the guest (x y z from it, Å)": "N 1.02 1.99 0.00; N 0.35 -0.11 2.23; N 0.35 -0.11 -2.23; N 2.19 -0.73 0.00; N -0.30 -2.31 0.00; Ta -1.74 0.57 -2.08; Ta -1.74 0.57 2.08; Ta -2.44 -1.51 0.00; Ta -1.26 2.68 0.00; Ta -0.49 -2.08 2.23; Ta -0.49 -2.08 -2.23; Ta 1.07 1.87 2.28; Ta 1.07 1.87 -2.28; Ta 2.29 -0.93 -2.23; Ta 2.29 -0.93 2.23; Ta 3.11 1.43 0.00; Ta 1.82 -2.92 0.00", "each Wyckoff site's energy over the lowest, with the quicker settings, eV": [["2b", 1.28], ["8h", 0.0]]}}, "added, as an interstitial": {"solution energy, eV": {"r²SCAN": 5.37, "PBEsol": 5.39, "RPBE": 5.56, "optB86b-vdW": 5.34}, "agreement": "r²SCAN, PBEsol, RPBE and optB86b-vdW put it from 5.34 to 5.56 eV, a spread of 4% of r²SCAN's value.", "in r²SCAN": {"form": "The guest lies off the sites, 1.76 Å from the nearest. Empty or shared sites: Ta (1.8 Å from the guest), Ta (1.8 Å from the guest), Ta (1.9 Å from the guest). An atom of Ta (3.6 Å from the guest) lies off the sites, 2.07 Å from an atom of N. An atom of Ta (3.6 Å from the guest) lies off the sites, 2.07 Å from an atom of N. An atom of Ta (4.7 Å from the guest) lies off the sites, 2.13 Å from an atom of N.", "guest's nearest atoms' distances, Å": {"N": [2.03, 2.04, 2.05, 2.06]}, "guest's Bader charge, e": 2.16, "guest's Bader volume, Å³": 13.5, "guest's moment, μB": 0.0, "relaxation volume, Å³": 15.7, "atoms around the guest (x y z from it, Å)": "N 1.47 0.79 1.16; N 0.75 -1.52 -1.13; N -1.51 -0.75 1.16; N -0.75 1.54 -1.14; N 1.33 0.72 -3.14; Ta -1.23 -0.58 3.23; N -1.41 -0.76 -3.16; N 0.69 -1.35 3.21", "strain energy of the fixed cell, eV": 0.16}}}, "compared": {"Ta-rich": {"lowest of these sites": {"r²SCAN": "N site", "PBEsol": "N site", "RPBE": "N site", "optB86b-vdW": "N site"}, "each route's highest saddle over the guest on its lowest site, eV": {"as an interstitial": {"r²SCAN": 5.35, "PBEsol": 5.52, "RPBE": 5.22, "optB86b-vdW": 5.38}}}, "N-rich (where Ta vacancies cost nothing)": {"lowest of these sites": {"r²SCAN": "Ta site", "PBEsol": "Ta site", "RPBE": "Ta site", "optB86b-vdW": "Ta site"}, "each route's highest saddle over the guest on its lowest site, eV": {"as an interstitial": {"r²SCAN": 7.07, "PBEsol": 7.59, "RPBE": 6.78, "optB86b-vdW": 7.27}}}}, "run_times": ["r²SCAN relaxation of the perfect supercell, in our DFT code (135 atoms): 188 s on 16 vCPUs (AMD EPYC).", "r²SCAN single points at the full cutoff, on the fine mesh with a search for lower electronic states, and on the coarse mesh, in our DFT code, 3 runs (135 atoms): 647 to 950 s each on 16 vCPUs (AMD EPYC, Intel Xeon).", "single points in PBEsol, RPBE, optB86b-vdW, in our DFT code, 3 runs (135 atoms): 168 to 196 s each on 8 vCPUs (AMD EPYC).", "relaxations of a reference crystal or molecule in each functional, in our DFT code, 8 runs (1 to 9 atoms): 5 to 170 s each on 8 vCPUs (AMD EPYC).", "a search for single sites' forms with the learned potential PET-MAD-S 1.6, which only proposes structures, 2 runs (135 atoms): 137 to 440 s each on 4 vCPUs (AMD EPYC).", "r²SCAN relaxations of one site, in our DFT code, 2 runs (135 atoms): 408 to 1,628 s each on 8 vCPUs (Intel Xeon).", "a search for forms and paths with the learned potential PET-MAD-S 1.6, which only proposes structures, 2 runs (136 atoms): 4,077 to 5,015 s each on 8 vCPUs (AMD EPYC).", "a stretch of the search for the lowest path, which is many r²SCAN relaxations and elastic bands, in our DFT code, 11 runs (136 atoms): 8 to 4,951 s each on 16 vCPUs (AMD EPYC, Intel Xeon).", "a search for forms and paths with the learned potential PET-OMat-S 1.0, which only proposes structures (136 atoms): 5,774 s on 8 vCPUs (AMD EPYC).", "a stretch of the search for the lowest path, which is many r²SCAN relaxations and elastic bands, in our DFT code (136 atoms): 743 s on one H100.", "r²SCAN single points at the full cutoff, on the fine mesh with a search for lower electronic states, and on the coarse mesh, in our DFT code, 7 runs (136 atoms): 34 to 73 s each on one H100.", "single points in PBEsol, RPBE, optB86b-vdW, in our DFT code (136 atoms): 52 s on one H100."]}